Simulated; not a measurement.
{"material": "amorphous Si₆₅Y₃₅ oxynitride with 37% N", "family": "silicate, aluminate and oxynitride glasses", "design": {"Al": 0, "Mg": 0, "Sr": 0, "La": 0, "Y": 35, "Sc": 0, "Ta": 0, "Ti": 0, "nitrogen": 37}, "nominal_atomic_percent": {"Si": 25.59, "Y": 13.78, "O": 38.2, "N": 22.43}, "method": "One small cell of this glass, which a learned potential quenched from the melt. r²SCAN in the DFT code relaxed the atoms without spin, in a cell whose volume the potential had set, and HSE06 was run on the result. A gap lies between a cell's highest filled and lowest empty levels at Γ, so tail and defect states count. The formation energy is from the elements' crystals and O₂ and N₂ molecules, with no correction. The quench is many orders of magnitude faster than any real melt's, and the glass has no hydrogen or pores, so a deposited film may be denser or lighter. This composition may crystallise, unmix or lose nitrogen when it is really melted.", "check_against_measurements": "None of these values has been checked against measurements.", "atoms_in_the_cell": {"N": 18, "O": 30, "Si": 21, "Y": 10}, "shows_crystalline_order": false, "formation_energy_ev_per_atom": -2.432, "r2scan_gap_ev": 3.857, "hse06_gap_ev": 4.788, "relaxation": {"converged": true, "steps": 6, "energy_change_ev": -0.126, "largest_force_left_ev_per_angstrom": 0.051}, "structure_from_the_learned_potential": {"cubic_cell_side_angstrom": 10.067, "positions_angstrom": {"N": [[6.949, 9.553, 1.36], [1.567, 2.763, 1.99], [6.277, 8.769, 4.145], [7.124, 4.83, 0.11], [3.264, 9.126, 6.94], [4.693, 4.859, 8.773], [1.571, 9.257, 2.37], [1.838, 5.647, 2.07], [2.434, 7.351, 4.277], [5.061, 5.078, 1.374], [8.413, 9.687, 5.9], [0.476, 9.235, 7.809], [5.265, 9.997, 9.082], [3.675, 7.579, 1.632], [6.82, 4.421, 3.619], [8.942, 8.974, 3.201], [9.306, 4.654, 1.917], [7.46, 6.812, 2.208]], "O": [[9.225, 6.073, 4.089], [0.157, 3.955, 6.921], [2.663, 5.26, 6.989], [0.047, 1.153, 3.938], [3.235, 0.056, 4.23], [2.365, 9.207, 9.869], [0.581, 1.507, 9.949], [9.79, 8.903, 0.406], [6.25, 7.401, 9.911], [1.751, 1.322, 6.374], [4.267, 5.722, 3.682], [7.778, 9.055, 8.604], [5.308, 5.644, 6.251], [6.936, 1.339, 4.386], [5.359, 2.464, 0.254], [9.078, 3.585, 9.198], [1.835, 3.965, 9.634], [8.029, 2.223, 7.022], [5.682, 0.404, 6.373], [3.046, 1.843, 9.448], [1.065, 7.003, 9.552], [8.851, 7.213, 7.084], [8.001, 2.359, 1.306], [1.147, 4.114, 4.189], [4.58, 3.018, 3.319], [0.933, 9.213, 5.208], [4.246, 3.23, 6.589], [4.008, 0.414, 1.35], [5.635, 8.083, 7.163], [7.703, 4.627, 7.0]], "Si": [[2.128, 8.988, 3.951], [6.804, 9.991, 5.241], [5.516, 4.122, 10.035], [6.634, 9.086, 9.817], [7.316, 8.547, 2.776], [8.883, 8.826, 7.352], [8.126, 5.381, 3.118], [3.033, 6.564, 2.866], [8.442, 3.788, 0.623], [9.494, 9.848, 4.559], [4.242, 4.793, 7.127], [4.831, 9.488, 7.443], [0.924, 4.275, 2.548], [6.427, 6.198, 0.984], [4.396, 1.104, 9.96], [1.726, 2.521, 0.329], [8.777, 3.521, 7.579], [5.209, 4.51, 3.046], [1.744, 9.794, 6.741], [2.954, 9.084, 1.346], [0.897, 8.62, 9.369]], "Y": [[6.893, 6.418, 7.823], [6.163, 1.493, 2.369], [0.027, 7.309, 1.935], [2.278, 2.055, 4.072], [2.857, 5.901, 10.01], [4.59, 7.551, 5.254], [2.066, 3.074, 7.591], [0.602, 5.755, 5.694], [6.455, 3.093, 5.744], [9.699, 0.699, 1.66]]}}, "structure_relaxed_by_dft": {"cubic_cell_side_angstrom": 10.067, "positions_angstrom": {"N": [[6.946, 9.547, 1.367], [1.517, 2.766, 1.991], [6.27, 8.785, 4.139], [7.12, 4.835, 0.103], [3.262, 9.128, 6.941], [4.693, 4.83, 8.754], [1.583, 9.251, 2.346], [1.823, 5.667, 2.062], [2.455, 7.357, 4.262], [5.033, 5.068, 1.358], [8.423, 9.672, 5.888], [0.485, 9.23, 7.801], [5.26, 9.987, 9.073], [3.676, 7.574, 1.608], [6.798, 4.4, 3.617], [8.941, 8.972, 3.191], [9.296, 4.681, 1.934], [7.422, 6.804, 2.224]], "O": [[9.162, 6.058, 4.158], [0.161, 3.952, 6.944], [2.673, 5.241, 6.967], [0.048, 1.146, 3.949], [3.209, 0.074, 4.232], [2.39, 9.226, 9.854], [0.618, 1.508, 9.902], [9.791, 8.96, 0.379], [6.253, 7.398, 9.906], [1.734, 1.319, 6.372], [4.266, 5.722, 3.681], [7.771, 9.051, 8.602], [5.331, 5.622, 6.248], [6.952, 1.349, 4.402], [5.384, 2.452, 0.273], [9.094, 3.568, 9.226], [1.828, 3.969, 9.633], [8.05, 2.208, 7.055], [5.702, 0.37, 6.378], [3.074, 1.865, 9.46], [1.047, 7.046, 9.609], [8.859, 7.224, 7.092], [8.013, 2.38, 1.33], [1.126, 4.135, 4.194], [4.553, 3.011, 3.27], [0.938, 9.191, 5.2], [4.257, 3.221, 6.576], [4.034, 0.401, 1.355], [5.603, 8.045, 7.174], [7.716, 4.613, 7.04]], "Si": [[2.135, 8.987, 3.931], [6.817, 9.99, 5.241], [5.5, 4.113, 10.029], [6.633, 9.093, 9.825], [7.315, 8.538, 2.783], [8.885, 8.842, 7.349], [8.108, 5.383, 3.136], [3.04, 6.566, 2.848], [8.443, 3.806, 0.634], [9.508, 9.828, 4.553], [4.247, 4.776, 7.107], [4.834, 9.468, 7.44], [0.916, 4.294, 2.55], [6.409, 6.196, 0.985], [4.401, 1.098, 9.968], [1.719, 2.537, 0.333], [8.788, 3.508, 7.612], [5.187, 4.501, 3.029], [1.74, 9.79, 6.721], [2.965, 9.082, 1.332], [0.913, 8.662, 9.372]], "Y": [[6.904, 6.406, 7.837], [6.183, 1.517, 2.389], [0.026, 7.338, 1.852], [2.234, 2.041, 4.072], [2.846, 5.917, 10.016], [4.595, 7.534, 5.24], [2.07, 3.061, 7.596], [0.594, 5.764, 5.701], [6.497, 3.098, 5.774], [9.722, 0.73, 1.661]]}}, "run_times": ["a learned potential's quench at 7 K/ps in LAMMPS, 4 melts to a run, 4 runs (399 to 401 atoms): 3,847 to 5,896 s each on 4 vCPUs (AMD EPYC, Intel Xeon).", "a learned potential's quench of 6 small cells in LAMMPS (76 atoms): 307 s on 4 vCPUs (Intel Xeon).", "r²SCAN relaxation, 6 runs (76 to 81 atoms): 19 to 51 s each on 16 vCPUs (AMD EPYC, Intel Xeon).", "r²SCAN single point, 6 runs (76 to 81 atoms): 5 to 9 s each on 16 vCPUs (AMD EPYC, Intel Xeon).", "HSE06 single point, 6 runs (76 to 81 atoms): 11 to 21 s each on 16 vCPUs (AMD EPYC)."]}